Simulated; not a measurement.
{"material": "amorphous Si₆₄Al₃₁Y₅ oxynitride with 17% N", "family": "silicate, aluminate and oxynitride glasses", "design": {"Al": 31, "Mg": 0, "Sr": 0, "La": 0, "Y": 5, "Sc": 0, "Ta": 0, "Ti": 0, "nitrogen": 17}, "nominal_atomic_percent": {"Si": 23.9, "Al": 11.58, "Y": 1.87, "O": 52.0, "N": 10.65}, "method": "One small cell of this glass, which a learned potential quenched from the melt. r²SCAN in the DFT code relaxed the atoms without spin, in a cell whose volume the potential had set, and HSE06 was run on the result. A gap lies between a cell's highest filled and lowest empty levels at Γ, so tail and defect states count. The formation energy is from the elements' crystals and O₂ and N₂ molecules, with no correction. The quench is many orders of magnitude faster than any real melt's, and the glass has no hydrogen or pores, so a deposited film may be denser or lighter. This composition may crystallise, unmix or lose nitrogen when it is really melted.", "check_against_measurements": "None of these values has been checked against measurements.", "atoms_in_the_cell": {"Al": 9, "N": 9, "O": 41, "Si": 19, "Y": 2}, "shows_crystalline_order": false, "formation_energy_ev_per_atom": -2.635, "r2scan_gap_ev": 3.826, "hse06_gap_ev": 4.786, "relaxation": {"converged": true, "steps": 5, "energy_change_ev": -0.109, "largest_force_left_ev_per_angstrom": 0.061}, "structure_from_the_learned_potential": {"cubic_cell_side_angstrom": 10.154, "positions_angstrom": {"Al": [[3.759, 10.011, 0.626], [6.203, 9.773, 5.65], [1.595, 9.398, 8.472], [3.268, 4.903, 0.805], [4.449, 6.851, 5.477], [9.721, 9.018, 1.08], [9.306, 1.807, 8.798], [6.554, 7.017, 7.26], [2.594, 2.436, 1.908]], "N": [[2.332, 9.852, 6.615], [7.857, 0.505, 8.924], [0.5, 9.215, 4.964], [9.126, 2.973, 0.101], [5.749, 0.248, 3.962], [3.644, 0.965, 2.051], [10.089, 0.013, 7.74], [8.24, 7.914, 7.719], [3.448, 2.236, 7.57]], "O": [[1.214, 1.767, 5.894], [6.594, 6.773, 9.081], [8.472, 2.65, 2.68], [0.902, 8.584, 10.047], [5.215, 0.513, 6.822], [0.903, 2.528, 2.131], [7.606, 4.832, 1.372], [4.692, 6.367, 7.19], [0.011, 8.186, 2.547], [3.323, 8.3, 0.882], [0.97, 2.364, 8.597], [8.649, 7.309, 4.702], [3.277, 3.929, 2.546], [4.03, 5.696, 9.551], [6.849, 0.652, 1.389], [5.924, 3.618, 3.011], [6.094, 3.044, 6.925], [2.607, 0.489, 9.472], [5.304, 9.54, 9.974], [2.899, 3.109, 0.154], [4.643, 5.495, 4.44], [3.166, 9.383, 4.002], [4.677, 5.633, 1.779], [6.264, 8.35, 2.33], [2.563, 7.602, 8.642], [7.845, 10.035, 6.199], [5.852, 7.98, 5.846], [9.704, 0.603, 1.08], [8.271, 9.656, 3.454], [3.588, 1.629, 4.793], [9.958, 5.193, 5.65], [2.779, 7.35, 5.462], [9.042, 5.765, 9.488], [1.882, 6.039, 0.766], [7.124, 4.215, 8.953], [8.381, 8.138, 0.365], [8.814, 3.052, 7.389], [7.449, 5.407, 6.533], [2.293, 5.157, 7.58], [5.53, 1.773, 9.263], [7.915, 4.884, 4.0]], "Si": [[2.507, 2.132, 9.027], [8.219, 7.183, 9.245], [4.668, 4.658, 3.088], [2.12, 7.488, 0.157], [7.505, 3.947, 2.759], [6.781, 9.806, 2.742], [9.404, 8.559, 3.919], [2.212, 8.795, 5.142], [0.613, 0.216, 6.205], [6.491, 0.565, 9.931], [7.396, 3.889, 7.404], [8.288, 4.411, 10.093], [8.397, 9.609, 7.669], [4.111, 0.535, 3.627], [8.569, 5.754, 5.165], [9.595, 2.166, 1.541], [2.889, 1.328, 6.21], [5.18, 1.891, 7.659], [3.38, 6.145, 8.154]], "Y": [[5.494, 7.331, 0.71], [0.822, 3.865, 6.864]]}}, "structure_relaxed_by_dft": {"cubic_cell_side_angstrom": 10.154, "positions_angstrom": {"Al": [[3.773, 10.012, 0.628], [6.242, 9.815, 5.637], [1.597, 9.378, 8.475], [3.267, 4.899, 0.804], [4.457, 6.871, 5.462], [9.703, 9.012, 1.093], [9.286, 1.827, 8.799], [6.565, 7.046, 7.266], [2.588, 2.418, 1.919]], "N": [[2.322, 9.839, 6.612], [7.848, 0.523, 8.904], [0.501, 9.187, 4.966], [9.131, 2.973, 0.109], [5.756, 0.271, 3.964], [3.643, 0.955, 2.064], [10.102, 0.005, 7.748], [8.242, 7.935, 7.726], [3.45, 2.242, 7.575]], "O": [[1.215, 1.761, 5.895], [6.603, 6.773, 9.078], [8.473, 2.637, 2.68], [0.895, 8.563, 10.045], [5.239, 0.528, 6.826], [0.9, 2.515, 2.141], [7.619, 4.818, 1.388], [4.696, 6.383, 7.182], [0.006, 8.162, 2.549], [3.315, 8.303, 0.884], [0.963, 2.377, 8.582], [8.62, 7.307, 4.679], [3.274, 3.924, 2.548], [4.035, 5.653, 9.535], [6.845, 0.652, 1.382], [5.913, 3.617, 2.998], [6.107, 3.048, 6.941], [2.592, 0.494, 9.481], [5.314, 9.533, 9.962], [2.888, 3.09, 0.159], [4.655, 5.508, 4.425], [3.215, 9.341, 4.03], [4.669, 5.637, 1.77], [6.225, 8.372, 2.335], [2.559, 7.58, 8.641], [7.884, 10.071, 6.191], [5.859, 8.011, 5.842], [9.704, 0.59, 1.099], [8.27, 9.642, 3.424], [3.561, 1.607, 4.796], [9.954, 5.235, 5.643], [2.764, 7.322, 5.49], [9.041, 5.784, 9.511], [1.881, 6.031, 0.762], [7.123, 4.212, 8.973], [8.354, 8.16, 0.367], [8.819, 3.092, 7.38], [7.451, 5.421, 6.533], [2.311, 5.139, 7.542], [5.528, 1.778, 9.277], [7.909, 4.871, 4.002]], "Si": [[2.488, 2.139, 9.023], [8.214, 7.191, 9.251], [4.671, 4.668, 3.075], [2.116, 7.477, 0.165], [7.5, 3.926, 2.763], [6.773, 9.822, 2.736], [9.389, 8.547, 3.907], [2.214, 8.77, 5.151], [0.625, 0.2, 6.207], [6.496, 0.561, 9.93], [7.393, 3.911, 7.421], [8.3, 4.418, 10.108], [8.404, 9.62, 7.666], [4.117, 0.521, 3.632], [8.558, 5.762, 5.157], [9.597, 2.157, 1.543], [2.887, 1.315, 6.227], [5.193, 1.897, 7.675], [3.392, 6.116, 8.139]], "Y": [[5.498, 7.346, 0.709], [0.803, 3.879, 6.813]]}}, "run_times": ["a learned potential's quench at 7 K/ps in LAMMPS, 4 melts to a run, 4 runs (399 atoms): 4,150 to 4,277 s each on 4 vCPUs (AMD EPYC).", "a learned potential's quench of 6 small cells in LAMMPS (78 atoms): 184 s on 4 vCPUs (AMD EPYC).", "r²SCAN relaxation, 6 runs (78 to 80 atoms): 23 to 63 s each on 16 vCPUs (Intel Xeon).", "r²SCAN single point, 6 runs (78 to 80 atoms): 7 to 18 s each on 16 vCPUs (Intel Xeon).", "HSE06 single point, 6 runs (78 to 80 atoms): 19 to 29 s each on 16 vCPUs (Intel Xeon)."]}